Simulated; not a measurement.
{"formula": "Ba2LaCu5S6", "space_group": "C2/m", "property": "band gap", "method": {"name": "HSE06, without phonons or spin–orbit coupling, but for the values that name the coupling", "program": "dft", "known_error": "In our tests on 80 compounds of Cu or Ag, HSE06 missed the measured gap by 0.35 eV on average, and was usually too narrow."}, "notes": ["HSE06's band edges were sought on its k-mesh, at points where the ground state's bands lie at or near their edges, and where its own levels pointed to a narrower gap. So a place that symmetry doesn't fix is usually taken from those bands, and is only rough.", "Coordinates of k are in the reciprocal axes of the conventional cell."], "structure": {"cell": {"a": 13.824, "b": 4.088, "c": 10.349, "beta": 91.73}, "sites": [["Ba", "4i", 0.2619, 0, 0.7644], ["La", "2a", 0, 0, 0], ["Cu", "2d", 0, 0.5, 0.5], ["Cu", "4i", 0.1121, 0, 0.4749], ["Cu", "4i", 0.4667, 0, 0.252], ["S", "4i", 0.0612, 0, 0.2641], ["S", "4i", 0.3498, 0, 0.4286], ["S", "4i", 0.3637, 0, 0.0679]], "relaxed_in": "r²SCAN", "starting_structure": "a guess, made by putting other elements into another crystal's structure, and relaxing or resizing it with learned potentials"}, "values": {"band_gap_eV": 1.8, "gap_type": "indirect", "valence_top_at": "Γ", "conduction_bottom_at": "zone-boundary point k = (1, 0, 0)", "least_direct_gap_eV": 2.02, "least_direct_gap_at": "near k = (0.84, 0, −0.01)", "band_gap_with_spin_orbit_eV": 1.79}, "ground_state": {"method": "r²SCAN", "program": "dft", "energy_above_hull_meV_per_atom": 5, "band_gap_eV": 1.12, "magnetic_order": "none"}, "notes_on_the_results": {"notes": ["The gap with spin–orbit coupling is HSE06's, less the 0.01 eV that the coupling takes from the gap in r²SCAN on this structure."]}, "run_times": {"this_property": ["HSE06 single point with band energies (14 atoms, 60 k-points, bands at 6 k-points): 55 s on 16 vCPUs (AMD EPYC).", "r²SCAN+SOC single point with band energies (14 atoms, 40 k-points, with a search for the band edges over many further k-points): 25 s on 16 vCPUs (AMD EPYC).", "Together these used 21 vCPU-minutes.", "Of these, the runs added for a study of the band edges with spin–orbit coupling (methods run: r²SCAN+SOC) used 6.7 vCPU-minutes.", "A calculation may also rest on runs that weren't added for it."]}}